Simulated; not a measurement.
{"material": "P4/mbm Hf₃Si₂(110) on I-4 ZnGa₂S₄(100)", "family": "metals on semiconductors and insulators", "design": {"substrate": "ZnGa2S4", "film": "Hf3Si2", "fit": 1}, "method": "One abrupt interface between two stoichiometric slabs in vacuum, at 0 K, with the film strained to the substrate. Indices are on the axes of each space group's standard setting. Each crystal was relaxed beforehand in r²SCAN+rVV10 in VASP. The learned potential PET-MAD ranked its faces and endings, and with D3 chose the arrangement, and but for magnetic metals and some other magnets set the film's thinning and inner displacements and each slab's far face, which DFT holds as they are. r²SCAN+rVV10 in our DFT code (PAW, 480 eV, dipole correction) relaxed up to 6 Å on each side of the interface, and the same atoms of each slab alone, for up to three pairs of endings. The values are those of the pair with the highest work of separation less the cost of its two cuts, which is the potential's less what the bare slabs gain in DFT. Band edges are those of the unstrained bulk crystals in HSE06, plus any spin–orbit shift from r²SCAN in VASP, lined up by the atoms' potentials in each slab's middle, and followed to the interface along any field there.", "check_against_measurements": {"summary": "The barriers were compared with published measurements on 249 pairs, whatever face was measured and with a pair's two barriers related by its measured gap, and were 0.45 eV off for electrons and 0.53 for holes (root mean square), with the largest misses on wide gaps. Their differences between two substrates under one metal beat predicting none, though for electrons only narrowly without the gaps of over 5 eV, but those between two metals on one substrate didn't: they were 0.44 eV off against 0.38, though 70% of those measured at 0.2 eV or more had the right sign. The works were compared with those of 62 pairs, mostly from liquid drops on ceramics or glass and then raised by 28% (the median by which the solid metals' calculated surface energies exceed their liquids' measured surface tensions), and were 0.76 J/m² too high on average, most of all on nitrides, SiC and diamond, and their differences were worse than predicting none (1.04 against 0.54 J/m²). The dipole is unchecked. Where two metals' barriers were calculated to differ by 0.65 eV or more, the measured difference was typically a third of that, so a ranking of metals is the calculation's, and may not hold in real contacts. The 25 electron barriers that were calculated at 0.6 eV or less, with 1.5 eV or more for holes, were 0.5 eV too low on average. About a fifth of the library was added after this comparison: most of its magnets, ordered alloys and semimetals, every crystal of over 24 atoms, and those with Pr, Nd or a noble gas. Eleven electron barriers with those metals, seven of them Cr's, were then 0.77 eV off, or 0.43 without Cr on BN, which was 2.2 eV too low. Three more were stopped unfinished.", "properties": {"electron barrier": {"bar": "missed, with an error in a change of substrate of 0.63 eV, against a bar of 0.40 and 1.31 for predicting no change", "least_change_taken_as_resolved": "0.65 eV"}, "hole barrier": {"bar": "missed, with an error in a change of substrate of 0.80 eV, against a bar of 0.40 and 1.71 for predicting no change", "least_change_taken_as_resolved": "0.8 eV"}}, "failed": {"a barrier's change between two metals on one substrate": "an error of 0.44 eV, against a bar of 0.40 and 0.38 for predicting no change", "work of separation": "an error in a change of 1.04 J/m², against a bar of 0.45 and 0.54 for predicting no change"}}, "known_limit": "Against measurements of liquid metals on crystals with a gap, this method's works of separation did worse than predicting no change. They are those of ideal, clean faces, and can be many times the measured ones, above all on diamond, SiC and nitrides. Our DFT code often warns that a k-mesh, which is shifted off Γ, lacks the crystal's symmetry. For 107 bulk crystals with that warning, the HSE06 gaps were within 0.1 eV of VASP's. Its effect on the slabs is untested.", "warnings": ["Nothing tests how far the two crystals would react in time, or whether this interface could be grown. Other faces, endings or oxygen contents can give very different values."], "caution": "Some of these results are doubtful; see the notes after them.", "substrate": {"formula": "ZnGa2S4", "space_group": "I-4", "lattice_lengths_A": [5.279, 5.279, 10.337], "face": "(100)", "cells_in_the_ending": 1, "outer_planes_before_relaxing": "S₂, ZnGa₂ at 1.4 Å, S₄ at 2.7 Å (the cut goes through a plane of S₄, and leaves it partly filled, with S₂)", "on_the_relaxed_bare_face": "each element's outermost atom lies at a depth of 0.0 Å for S, 1.2 Å for Ga and 1.7 Å for Zn", "hse06_gap_eV": 3.57, "r2scan_rvv10_gap_without_spin_orbit_coupling_eV": 2.95, "spin_orbit_coupling_included": true, "bare_ionisation_energy_eV": 7.73, "bare_electron_affinity_eV": 4.16}, "film": {"formula": "Hf3Si2", "space_group": "P4/mbm", "lattice_lengths_A": [6.986, 6.986, 3.644], "face": "(110)", "cells_in_the_ending": 1, "outer_planes_before_relaxing": "Hf, Hf₂ at 0.8 Å, Hf at 1.5 Å, Si at 2.0 Å", "on_the_relaxed_bare_face": "each element's outermost atom lies at a depth of 0.0 Å for Hf and 1.9 Å for Si", "note": "The lattice lengths are the unstrained crystal's, and the bare levels the strained film's.", "bare_work_function_eV": 4.14}, "fit": "3 cells of Hf₃Si₂(110) on 2 of ZnGa₂S₄(100), with [1-10] along [001], in 109.1 Å² and 188 atoms; the film is strained by +4.6% and −3.4% in the plane and +0.2% along its normal", "values": {"electron_barrier_eV": 1.03, "hole_barrier_eV": 2.54, "work_of_separation_J_per_m2": 2.72, "shortest_distance_across_A": 2.46, "interface_dipole_eV": -1.05}, "standard_errors": {}, "definitions": {"electron_barrier_eV": "The substrate's conduction edge less the Fermi level.", "hole_barrier_eV": "The Fermi level less the substrate's valence edge.", "work_of_separation_J_per_m2": "The energy to part the interface into two relaxed slabs, with the film still strained.", "shortest_distance_across_A": "The shortest distance between an atom of the substrate and one of the film.", "interface_dipole_eV": "How far joining raises the film's levels against the substrate's, from where a common vacuum level puts them."}, "search": ["the learned potential PET-MAD, with D3's dispersion, relaxed 30 placings of 3 pairs of endings, and has a work of separation of 2.71 J/m² for this one", "ZnGa₂S₄ ends, before relaxing and in one cell of its face, in S₂, ZnGa₂ at 1.4 Å, S₄ at 2.7 Å (the cut goes through a plane of S₄, and leaves it partly filled, with S₂)", "Hf₃Si₂ ends, before relaxing and in one cell of its face, in Hf, Hf₂ at 0.8 Å, Hf at 1.5 Å, Si at 2.0 Å"], "other_endings": ["in the same DFT with Hf₃Si₂ ending in Si, Hf at 0.5 Å, Hf₂ at 1.2 Å, Hf at 2.0 Å, which ranks 0.57 J/m² behind: electron barrier 1.89 eV, hole barrier 1.68 eV, dipole −1.68 eV and work of separation 2.21 J/m², with a bare work function of 4.37 eV for Hf₃Si₂ and Si–Zn nearest across (its joined cell's furthest atom, of S, moved 1.78 Å; less sure, for a rearranged joined cell and a rearranged bare slab)"], "bonding": "shortest distance across 2.46 Å (Hf–S, the film's atom first); contacts within 1.17 times their covalent radii and 0.7 Å of both atoms' shortest: Hf–S 15.6 per nm² at 2.46–3.15 Å, Hf–Zn 5.5 per nm² at 2.75–2.99 Å, Hf–Ga 7.3 per nm² at 2.76–3.06 Å", "structure": {"cell_A": [[0.0, 10.337, 0.0], [-10.558, 0.0, 0.0], [0.0, 0.0, 48.0]], "symbols": "S S Zn Ga Ga S S S S Zn Ga Ga S S S S Zn Ga Ga S S S S Zn Ga Ga S S S S Zn Ga Ga S S S S Zn Ga Ga S S S S Zn Ga Ga S S S S Zn Ga Ga S S S S Zn Ga Ga S S S S Zn Ga Ga S S S S Zn Ga Ga S S S S Zn Ga Ga S S S S Zn Ga Ga S S S S Zn Ga Ga S S Si Hf Hf Si Si Si Hf Hf Hf Hf Si Hf Hf Si Si Si Hf Hf Hf Hf Si Hf Hf Si Si Si Hf Hf Hf Hf Si Hf Hf Si Si Si Hf Hf Hf Hf Si Hf Hf Si Si Si Hf Hf Hf Hf Si Hf Hf Si Si Si Hf Hf Hf Hf Si Hf Hf Si Si Si Hf Hf Hf Hf Si Hf Hf Si Si Si Hf Hf Hf Hf Si Hf Hf Si Si Si Hf Hf Hf Hf", "substrate_atoms": 98, "positions_from_the_learned_potential_A": [[-3.91, 1.21, 7.42], [-1.36, 3.96, 7.53], [-10.25, 0.4, 9.14], [-0.33, 4.75, 9.25], [-2.67, 2.52, 8.66], [-1.33, 6.54, 10.17], [-3.9, 8.98, 10.21], [-3.91, 3.78, 10.26], [-1.38, 1.4, 10.28], [-2.66, 5.21, 11.59], [-2.61, 10.33, 11.56], [-10.54, 7.77, 11.57], [-3.97, 1.34, 12.83], [-1.27, 3.83, 12.87], [-1.37, 8.98, 12.91], [-3.95, 6.54, 12.97], [0.0, 0.0, 14.21], [0.0, 5.17, 14.21], [-2.64, 2.58, 14.21], [-1.34, 6.52, 15.47], [-3.9, 8.98, 15.51], [-4.02, 3.81, 15.55], [-1.3, 1.36, 15.59], [-2.64, 5.17, 16.85], [-2.64, 0.0, 16.85], [0.0, 7.75, 16.85], [-3.98, 1.36, 18.11], [-1.26, 3.81, 18.15], [-1.38, 8.98, 18.19], [-3.94, 6.52, 18.23], [0.0, 0.0, 19.49], [0.0, 5.17, 19.49], [-2.64, 2.58, 19.49], [-1.32, 6.6, 20.72], [-3.88, 8.9, 20.73], [-4.06, 3.8, 20.83], [-1.26, 1.37, 20.87], [-2.74, 5.26, 21.97], [-2.58, 10.27, 21.99], [-0.01, 7.87, 22.09], [-3.95, 1.14, 23.29], [-1.33, 3.97, 23.24], [-1.34, 9.07, 23.55], [-3.99, 6.44, 23.64], [-4.34, 9.51, 24.6], [-5.98, 5.6, 24.84], [-2.62, 2.56, 24.42], [-4.21, 3.1, 26.03], [-1.05, 1.98, 26.03], [-9.18, 1.21, 7.42], [-6.63, 3.96, 7.53], [-4.97, 0.4, 9.14], [-5.61, 4.75, 9.25], [-7.95, 2.52, 8.66], [-6.61, 6.54, 10.17], [-9.17, 8.98, 10.21], [-9.19, 3.78, 10.26], [-6.66, 1.4, 10.28], [-7.94, 5.21, 11.59], [-7.89, 10.33, 11.56], [-5.26, 7.77, 11.57], [-9.25, 1.34, 12.83], [-6.55, 3.83, 12.87], [-6.65, 8.98, 12.91], [-9.23, 6.54, 12.97], [-5.28, 0.0, 14.21], [-5.28, 5.17, 14.21], [-7.92, 2.58, 14.21], [-6.62, 6.52, 15.47], [-9.18, 8.98, 15.51], [-9.3, 3.81, 15.55], [-6.58, 1.36, 15.59], [-7.92, 5.17, 16.85], [-7.92, 0.0, 16.85], [-5.28, 7.75, 16.85], [-9.26, 1.36, 18.11], [-6.54, 3.81, 18.15], [-6.66, 8.98, 18.19], [-9.22, 6.52, 18.23], [-5.28, 0.0, 19.49], [-5.28, 5.17, 19.49], [-7.92, 2.58, 19.49], [-6.63, 6.44, 20.83], [-9.12, 9.08, 20.86], [-9.32, 3.81, 20.86], [-6.54, 1.36, 20.91], [-8.02, 5.14, 22.24], [-7.8, 0.03, 22.25], [-5.21, 7.65, 22.09], [-9.04, 1.34, 23.63], [-6.71, 3.83, 23.62], [-6.52, 8.79, 23.55], [-9.42, 6.68, 23.63], [-9.9, 9.95, 24.86], [-0.96, 5.86, 24.56], [-7.83, 2.58, 25.31], [-9.61, 4.52, 25.82], [-6.24, 0.59, 25.84], [-4.4, 7.71, 40.58], [-6.16, 9.51, 39.47], [-6.16, 5.91, 39.47], [-4.4, 1.28, 39.43], [-4.4, 3.81, 39.43], [-4.4, 7.71, 38.23], [-6.16, 2.54, 37.77], [-4.4, 5.13, 36.99], [-4.41, 10.29, 36.99], [-6.16, 7.71, 36.23], [-4.4, 2.54, 35.74], [-6.16, 4.32, 34.53], [-6.16, 0.77, 34.53], [-4.4, 6.42, 34.53], [-4.4, 9.0, 34.53], [-4.4, 2.54, 33.31], [-6.16, 7.71, 32.84], [-4.4, 10.29, 32.06], [-4.4, 5.13, 32.06], [-6.18, 2.54, 31.28], [-4.39, 7.74, 30.83], [-6.17, 9.49, 29.61], [-6.14, 5.99, 29.64], [-4.43, 1.27, 29.6], [-4.44, 3.83, 29.59], [-4.38, 7.75, 28.37], [-6.16, 2.5, 27.82], [-4.36, 5.28, 27.2], [-4.29, 10.27, 27.25], [-6.16, 7.99, 26.37], [-7.92, 7.71, 40.58], [-9.68, 9.51, 39.47], [-9.68, 5.91, 39.47], [-7.92, 1.28, 39.43], [-7.92, 3.81, 39.43], [-7.92, 7.71, 38.23], [-9.68, 2.54, 37.77], [-7.92, 5.13, 36.99], [-7.92, 10.29, 36.99], [-9.68, 7.71, 36.23], [-7.92, 2.54, 35.74], [-9.68, 4.32, 34.53], [-9.68, 0.77, 34.53], [-7.92, 6.42, 34.53], [-7.92, 9.0, 34.53], [-7.92, 2.54, 33.31], [-9.68, 7.71, 32.84], [-7.92, 10.29, 32.06], [-7.92, 5.13, 32.06], [-9.66, 2.55, 31.28], [-7.92, 7.71, 30.83], [-9.71, 9.43, 29.64], [-9.67, 5.94, 29.61], [-7.95, 1.25, 29.54], [-7.9, 3.84, 29.54], [-7.92, 7.72, 28.35], [-9.68, 2.61, 27.81], [-7.69, 5.23, 27.19], [-8.16, 10.2, 27.19], [-9.68, 7.48, 26.38], [-0.88, 7.71, 40.58], [-2.64, 9.51, 39.47], [-2.64, 5.91, 39.47], [-0.88, 1.28, 39.43], [-0.88, 3.81, 39.43], [-0.88, 7.71, 38.23], [-2.64, 2.54, 37.77], [-0.89, 5.13, 36.99], [-0.89, 10.29, 36.99], [-2.64, 7.71, 36.23], [-0.88, 2.54, 35.74], [-2.64, 4.32, 34.53], [-2.64, 0.77, 34.53], [-0.88, 6.42, 34.53], [-0.88, 9.0, 34.53], [-0.88, 2.54, 33.31], [-2.64, 7.71, 32.84], [-0.88, 10.29, 32.06], [-0.88, 5.13, 32.06], [-2.64, 2.54, 31.28], [-0.89, 7.69, 30.83], [-2.62, 9.5, 29.63], [-2.66, 5.92, 29.63], [-0.83, 1.25, 29.59], [-0.85, 3.82, 29.6], [-0.92, 7.67, 28.37], [-2.64, 2.54, 28.03], [-0.99, 5.17, 27.26], [-0.93, 10.11, 27.17], [-2.67, 7.7, 26.27]], "relaxed_positions_A": [[-3.91, 1.21, 7.42], [-1.36, 3.96, 7.53], [-10.25, 0.4, 9.14], [-0.33, 4.75, 9.25], [-2.67, 2.52, 8.66], [-1.33, 6.54, 10.17], [-3.9, 8.98, 10.21], [-3.91, 3.78, 10.26], [-1.38, 1.4, 10.28], [-2.66, 5.21, 11.59], [-2.61, 10.33, 11.56], [-10.54, 7.77, 11.57], [-3.97, 1.34, 12.83], [-1.27, 3.83, 12.87], [-1.37, 8.98, 12.91], [-3.95, 6.54, 12.97], [0.0, 0.0, 14.21], [0.0, 5.17, 14.21], [-2.64, 2.58, 14.21], [-1.34, 6.52, 15.47], [-3.9, 8.98, 15.51], [-4.02, 3.81, 15.55], [-1.3, 1.36, 15.59], [-2.64, 5.17, 16.85], [-2.64, 0.0, 16.85], [0.0, 7.75, 16.85], [-3.98, 1.36, 18.11], [-1.26, 3.81, 18.15], [-1.38, 8.98, 18.19], [-3.94, 6.52, 18.23], [0.0, 0.0, 19.49], [0.0, 5.17, 19.49], [-2.64, 2.58, 19.49], [-1.32, 6.6, 20.68], [-3.9, 8.9, 20.68], [-4.06, 3.8, 20.81], [-1.26, 1.37, 20.85], [-2.75, 5.29, 21.98], [-2.58, 10.25, 21.97], [-0.01, 7.86, 22.09], [-3.95, 1.14, 23.26], [-1.34, 3.99, 23.23], [-1.37, 9.05, 23.5], [-3.97, 6.49, 23.59], [-4.35, 9.58, 24.61], [-5.94, 5.52, 24.97], [-2.62, 2.56, 24.42], [-4.2, 3.05, 26.05], [-1.04, 1.96, 26.02], [-9.18, 1.21, 7.42], [-6.63, 3.96, 7.53], [-4.97, 0.4, 9.14], [-5.61, 4.75, 9.25], [-7.95, 2.52, 8.66], [-6.61, 6.54, 10.17], [-9.17, 8.98, 10.21], [-9.19, 3.78, 10.26], [-6.66, 1.4, 10.28], [-7.94, 5.21, 11.59], [-7.89, 10.33, 11.56], [-5.26, 7.77, 11.57], [-9.25, 1.34, 12.83], [-6.55, 3.83, 12.87], [-6.65, 8.98, 12.91], [-9.23, 6.54, 12.97], [-5.28, 0.0, 14.21], [-5.28, 5.17, 14.21], [-7.92, 2.58, 14.21], [-6.62, 6.52, 15.47], [-9.18, 8.98, 15.51], [-9.3, 3.81, 15.55], [-6.58, 1.36, 15.59], [-7.92, 5.17, 16.85], [-7.92, 0.0, 16.85], [-5.28, 7.75, 16.85], [-9.26, 1.36, 18.11], [-6.54, 3.81, 18.15], [-6.66, 8.98, 18.19], [-9.22, 6.52, 18.23], [-5.28, 0.0, 19.49], [-5.28, 5.17, 19.49], [-7.92, 2.58, 19.49], [-6.63, 6.43, 20.83], [-9.13, 9.07, 20.85], [-9.31, 3.82, 20.85], [-6.55, 1.36, 20.89], [-8.01, 5.12, 22.3], [-7.83, 0.04, 22.26], [-5.22, 7.67, 22.08], [-9.09, 1.34, 23.61], [-6.7, 3.82, 23.66], [-6.52, 8.85, 23.51], [-9.41, 6.65, 23.6], [-9.91, 9.94, 24.89], [-0.95, 5.82, 24.61], [-7.87, 2.56, 25.36], [-9.63, 4.51, 25.83], [-6.22, 0.59, 25.83], [-4.39, 7.71, 40.61], [-6.15, 9.51, 39.5], [-6.15, 5.91, 39.49], [-4.39, 1.27, 39.46], [-4.39, 3.8, 39.46], [-4.39, 7.71, 38.26], [-6.15, 2.54, 37.8], [-4.39, 5.12, 37.01], [-4.39, 10.29, 37.01], [-6.15, 7.71, 36.25], [-4.39, 2.54, 35.77], [-6.15, 4.31, 34.56], [-6.15, 0.76, 34.56], [-4.39, 6.42, 34.56], [-4.39, 8.99, 34.56], [-4.39, 2.54, 33.33], [-6.15, 7.71, 32.86], [-4.39, 10.29, 32.08], [-4.39, 5.12, 32.08], [-6.17, 2.52, 31.3], [-4.39, 7.73, 30.84], [-6.16, 9.5, 29.62], [-6.14, 5.97, 29.62], [-4.41, 1.28, 29.61], [-4.42, 3.82, 29.62], [-4.37, 7.73, 28.36], [-6.14, 2.5, 27.83], [-4.34, 5.24, 27.24], [-4.29, 10.25, 27.28], [-6.15, 7.95, 26.34], [-7.91, 7.71, 40.61], [-9.67, 9.51, 39.5], [-9.67, 5.91, 39.49], [-7.91, 1.27, 39.46], [-7.91, 3.8, 39.46], [-7.91, 7.71, 38.26], [-9.67, 2.54, 37.8], [-7.91, 5.12, 37.01], [-7.91, 10.29, 37.01], [-9.67, 7.71, 36.25], [-7.91, 2.54, 35.77], [-9.67, 4.31, 34.56], [-9.67, 0.76, 34.56], [-7.91, 6.42, 34.56], [-7.91, 8.99, 34.56], [-7.91, 2.54, 33.33], [-9.67, 7.71, 32.86], [-7.91, 10.29, 32.08], [-7.91, 5.12, 32.08], [-9.65, 2.55, 31.3], [-7.91, 7.71, 30.84], [-9.68, 9.44, 29.63], [-9.66, 5.92, 29.62], [-7.94, 1.26, 29.56], [-7.89, 3.82, 29.56], [-7.91, 7.71, 28.36], [-9.69, 2.59, 27.82], [-7.72, 5.2, 27.23], [-8.12, 10.22, 27.22], [-9.65, 7.49, 26.35], [-0.87, 7.71, 40.61], [-2.63, 9.51, 39.5], [-2.63, 5.91, 39.49], [-0.87, 1.27, 39.46], [-0.87, 3.8, 39.46], [-0.87, 7.71, 38.26], [-2.63, 2.54, 37.8], [-0.87, 5.12, 37.01], [-0.88, 10.29, 37.01], [-2.63, 7.71, 36.25], [-0.87, 2.54, 35.77], [-2.63, 4.31, 34.56], [-2.63, 0.76, 34.56], [-0.87, 6.42, 34.56], [-0.87, 8.99, 34.56], [-0.87, 2.54, 33.33], [-2.63, 7.71, 32.86], [-0.87, 10.29, 32.08], [-0.87, 5.12, 32.08], [-2.63, 2.53, 31.31], [-0.87, 7.69, 30.85], [-2.62, 9.5, 29.63], [-2.64, 5.92, 29.64], [-0.83, 1.25, 29.61], [-0.85, 3.8, 29.62], [-0.9, 7.67, 28.36], [-2.62, 2.53, 27.99], [-0.99, 5.17, 27.29], [-0.9, 10.13, 27.22], [-2.67, 7.69, 26.19]], "largest_force_eV_per_A": 0.04}, "notes_on_the_results": {"warnings": ["ZnGa₂S₄'s bare levels, and so the dipole, are those of its partly filled plane, and may be far from a real surface's. So may the line-up, where the crystals hardly bond.", "The joined cell has rearranged, moving an atom of Zn in ZnGa₂S₄ by 1.2 Å, and another search could end elsewhere.", "The crystals have begun to react or mix, and the values include that. These atoms have lost at least half of their shortest bonds to their own crystal, and are bonded to the other: 1 S of ZnGa₂S₄ (from Ga to Hf) and 1 S of ZnGa₂S₄ (from Zn to Hf)."]}, "run_times": ["structure search with the learned potential PET-MAD and D3 (188 atoms): 327 s on 16 vCPUs (AMD EPYC).", "r²SCAN+rVV10 potentials and edges of a bulk crystal in our DFT code (7 atoms): 5 s on 16 vCPUs (AMD EPYC).", "HSE06 band edges of a bulk crystal in our DFT code (7 atoms): 12 s on 16 vCPUs (AMD EPYC).", "r²SCAN+rVV10 relaxation of a slab in our DFT code, 5 runs (90 to 188 atoms): 93 to 974 s each on 16 vCPUs (AMD EPYC).", "r²SCAN+rVV10 single point of a slab in our DFT code, 2 runs (188 atoms): 501 to 538 s each on 60 vCPUs (AMD EPYC, Intel Xeon).", "r²SCAN+rVV10 single point of a slab in our DFT code, 3 runs (90 to 98 atoms): 100 to 294 s each on 16 vCPUs (AMD EPYC)."]}